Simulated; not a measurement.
{"property": "segregation of a dopant, solute or vacancy to a planar fault", "host": "AlN", "host_structure": "wurtzite", "fault": "I2 stacking fault on (0 0 0 1)", "guest": "interstitial Na, at a charge of +1", "series": ["Interstitials at the I2 stacking fault on (0 0 0 1) in wurtzite AlN"], "definition": "A segregation energy is that of the cell with the guest at a site, less that with it at the reference, 11.3 Å from the fault's middle. A negative one means that the fault binds the guest. The cell has a uniform background of opposite charge, and no free carriers. The record is for this charge alone, which needn't be the stable one. The fault is polar: in r²SCAN an electron's potential energy steps by −0.576 eV across it, as the height rises towards the cation face. So a positive guest lies 0.576 eV higher anywhere above the fault, until free carriers screen the step. Its energies are shifted to count from the crystal on the other side, with the repeated cell's own field taken out. Every method takes r²SCAN's step, so they agree more than they otherwise would.", "method": "r²SCAN, with plane waves and PAW, in a fixed periodic cell of 240 sites, in which the faults lie 25 Å apart and the guest 10.8 Å from its images. The learned potential PET-MAD, which knows no charge, relaxed 33 starts, in the empty spheres and bonds near the fault and far from it. r²SCAN relaxed every atom from 21 starts, among them the potential's lowest forms, shaken and without symmetry. The plane waves faded out smoothly about a cutoff of 510 eV, with Gaussian smearing of 0.01 eV, and energies are taken to zero width. The k-mesh was 2×2×1, shifted off Γ. The DFT code's search for lower electronic states ran on each final structure, and included magnetic ones. HSE06 and PBEsol repeated the main sites as single points on r²SCAN's structures, at 480 and 480 eV. The structures were scaled by 1.002 for PBEsol, which brings the pure host to that functional's own volume. There is no spin–orbit coupling, and no vibration or temperature. Neighbours are listed out to 2.30 Å, or to 1.22 times the nearest one's distance if that is more.", "known_errors": "No segregation energy has been checked against a measurement. Wider or longer cells moved ten guests' energies by 0.003 eV (3%) on average, and at most by 0.019. A search with about three times the starts, and harder shakes, changed one of 32 cases drawn at random by over 0.01 eV: an interstitial H, by 0.08. None of those guests had a lone pair.", "segregation_energy_on_the_lowest_site_found_in_the_fault's_own_layers_eV": {"r2SCAN": 1.338, "HSE06": 1.324, "PBEsol": 1.304}, "agreement": "The methods agree on the sign. They span 0.034, or 3% of their mean size.", "lowest_site_near_the_fault": {"height_ang": -3.86, "segregation_energy_eV": {"r2SCAN": 0.006, "HSE06": 0.004, "PBEsol": 0.012}}, "sites": [{"height_ang": 0.93, "segregation_energy_eV": {"r2SCAN": 1.589}, "r2SCAN": {"neighbours_ang": "1 Al at 2.126, 3 Al at 2.140, 3 N at 2.190, 3 N at 2.199", "bader_charge_e": 0.75, "gap_on_a_mesh_that_misses_the_band_edges_eV": 4.42}}, {"height_ang": -0.96, "segregation_energy_eV": {"r2SCAN": 1.406}, "r2SCAN": {"neighbours_ang": "1 N at 1.968, 3 N at 1.979, 3 Al at 2.350, 3 Al at 2.368", "bader_charge_e": 0.73, "gap_on_a_mesh_that_misses_the_band_edges_eV": 4.51}}, {"height_ang": 1.55, "segregation_energy_eV": {"r2SCAN": 1.66}, "r2SCAN": {"neighbours_ang": "1 N at 1.974, 3 N at 1.981, 3 Al at 2.352, 3 Al at 2.363", "bader_charge_e": 0.73, "gap_on_a_mesh_that_misses_the_band_edges_eV": 4.45}}, {"height_ang": -1.57, "segregation_energy_eV": {"r2SCAN": 1.338, "HSE06": 1.324, "PBEsol": 1.304}, "r2SCAN": {"neighbours_ang": "1 Al at 2.115, 3 Al at 2.145, 6 N at 2.191", "bader_charge_e": 0.75, "gap_on_a_mesh_that_misses_the_band_edges_eV": 4.55}}, {"height_ang": 3.66, "segregation_energy_eV": {"r2SCAN": 0.572}, "r2SCAN": {"neighbours_ang": "3 N at 2.101, 3 Al at 2.197, 3 N at 2.298, 3 Al at 2.523", "bader_charge_e": 0.76, "gap_on_a_mesh_that_misses_the_band_edges_eV": 4.5}}, {"height_ang": -3.86, "segregation_energy_eV": {"r2SCAN": 0.006, "HSE06": 0.004, "PBEsol": 0.012}, "r2SCAN": {"neighbours_ang": "3 N at 2.097, 3 Al at 2.203, 3 N at 2.296, 3 Al at 2.517", "bader_charge_e": 0.76, "gap_on_a_mesh_that_misses_the_band_edges_eV": 4.73}}, {"height_ang": 11.14, "segregation_energy_eV": {"r2SCAN": 0.577}, "r2SCAN": {"neighbours_ang": "3 N at 2.097, 3 Al at 2.202, 3 N at 2.295, 3 Al at 2.517", "bader_charge_e": 0.76, "gap_on_a_mesh_that_misses_the_band_edges_eV": 4.84}}, {"height_ang": -11.33, "role": "the reference", "stands_at_eV": 0.0, "r2SCAN": {"neighbours_ang": "3 N at 2.097, 3 Al at 2.202, 3 N at 2.295, 3 Al at 2.517", "bader_charge_e": 0.76, "gap_on_a_mesh_that_misses_the_band_edges_eV": 4.91}}], "clean_fault_r2SCAN": {"energy_mJ_per_m2": 210, "expansion_along_the_normal_ang": 0.069, "volume_for_each_site_ang3": 10.44}, "perfect_crystal_r2SCAN": {"space_group": "P6_3mc (186)", "unstrained_cell_to_which_the_indices_refer": {"a_ang": 3.107, "b_ang": 3.107, "c_ang": 4.979, "alpha": 90.0, "beta": 90.0, "gamma": 120.0}, "bulk_modulus_at_fixed_shape_and_sites_GPa": 211, "unstrained_gap_eV": 4.91}, "structures_r2SCAN": {"about": "The atoms are those nearest the guest, in Å from it, with z along the fault's normal.", "cell_ang": [[9.321, -5.382, 0.0], [0.0, 10.763, 0.0], [-1.554, -0.897, 24.964]], "at_a_height_of_-1.57_ang": ["Na 0.000 0.000 0.000", "Al 0.000 0.000 2.115", "Al -1.734 -1.001 -0.771", "Al 0.000 2.002 -0.770", "Al 1.734 -1.001 -0.770", "N -1.556 -0.898 1.253", "N 1.556 -0.898 1.253", "N 0.000 1.796 1.253", "N 1.550 0.895 -1.266", "N 0.000 -1.789 -1.266", "N -1.550 0.895 -1.266"], "at_the_reference": ["Na 0.000 0.000 0.000", "N -1.584 -0.914 1.025", "N 0.000 1.829 1.025", "N 1.584 -0.914 1.025", "Al -1.712 -0.988 -0.972", "Al 0.000 1.976 -0.972", "Al 1.712 -0.988 -0.972", "N 1.539 0.889 -1.452", "N 0.000 -1.777 -1.452", "N -1.539 0.889 -1.452", "Al 1.613 0.931 1.693", "Al 0.000 -1.862 1.693", "Al -1.613 0.931 1.693"]}, "run_times": ["r²SCAN relaxation of the perfect crystal, in the DFT code (4 atoms): 10 s on 8 vCPUs (AMD EPYC).", "r²SCAN relaxation of a fault, with single points of it and of the perfect crystal, in the DFT code, 2 runs (20 to 40 atoms): 39 to 118 s each on 16 vCPUs (AMD EPYC).", "a search of a guest's sites and forms on the learned potential PET-MAD (240 atoms): 408 s on 16 vCPUs (AMD EPYC).", "r²SCAN runs of the wide cell without a guest, in the DFT code, 2 runs (240 atoms): 44 to 79 s each on 16 vCPUs (AMD EPYC, Intel Xeon).", "r²SCAN relaxation and single point of a guest at one site, in the DFT code, 21 runs (241 atoms): 154 to 665 s each on 16 vCPUs (AMD EPYC, Intel Xeon).", "HSE06 single points on r²SCAN's structures, in the DFT code (241 atoms): 1,509 s on 32 vCPUs (AMD EPYC 9755).", "PBEsol search for the perfect crystal's volume, in the DFT code (4 atoms): 4 s on 8 vCPUs (AMD EPYC).", "PBEsol single points on r²SCAN's structures, in the DFT code, 3 runs (241 atoms): 84 to 226 s each on 16 vCPUs (AMD EPYC, Intel Xeon)."]}